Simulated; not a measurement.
{"material": "Cmce KO(111) on P3₂21 SiO₂(10-10)", "family": "junctions of semiconductors and insulators", "design": {"substrate": "SiO2", "film": "KO", "fit": 1}, "method": "One abrupt interface between two stoichiometric slabs in vacuum, at 0 K, with the film strained to the substrate. Indices are on the axes of each space group's standard setting. Each crystal was relaxed beforehand in r²SCAN+rVV10 in VASP. The learned potential PET-MAD ranked its faces and endings, and with D3 chose the arrangement, and but for magnetic metals and some other magnets set the film's thinning and inner displacements and each slab's far face, which DFT holds as they are. r²SCAN+rVV10 in our DFT code (PAW, 480 eV, dipole correction) relaxed up to 6 Å on each side of the interface, and the same atoms of each slab alone, for up to three pairs of endings. The values are those of the pair with the highest work of separation less the cost of its two cuts, which is the potential's less what the bare slabs gain in DFT. That pair's bare substrate is then looked up in a table, made once beforehand, of the slabs that this library's calculations relaxed for the same cut of that face. The lowest in the same cell and on the same k-mesh is taken, unless one on another mesh, or in a smaller cell that tiles this one, is clearly lower. Any with more paired anions is passed over. The table's slab is run as it stands, in this cell and on this k-mesh, and here it's 1.45 J/m² lower than the search's own. So the work of separation, the substrate's bare levels and the dipole are that slab's. The bare film is the search's own, and may not be its lowest. The film is then joined to that slab again, as it is wherever under 0.5 J/m² of work is left. On that build the new cell ends 0.49 J/m² below the first, so it's reported, and its positions from the learned potential are that placing's. The single points of both bare slabs are then that build's too, as are the bulk runs that line the slabs up. HSE06's edges are from an earlier build, and keep the places that they have there against the middle of r²SCAN+rVV10's gap. Band edges are those of the unstrained bulk crystals in HSE06, plus any spin–orbit shift, lined up by the atoms' potentials in each slab's middle, and followed to the interface along any field there.", "check_against_measurements": {"summary": "The valence offsets were compared with published measurements on 103 pairs, whatever face was measured, and the conduction offsets on 40, many of them derived from measured gaps. They were 0.91 and 0.93 eV off (root mean square). Half of the valence offsets were within 0.38 eV, but 19 missed by over 1 eV, and the worst by 3.9 eV. Sorted afterwards, those with a face that is said to be made neutral by a partly filled plane, or with a warning of a field, did no better than predicting no change, and those with a gap of over 6 eV were about 1.2 eV off. The work and the dipole are unchecked. About a fifth of the library was added after this comparison: most of its magnets, ordered alloys and semimetals, every crystal of over 24 atoms, and those with Pr, Nd or a noble gas.", "properties": {"valence offset": {"bar": "missed, with a mean error in a change of 0.92 eV, against a bar of 0.35 and 1.76 for predicting no change", "least_change_taken_as_resolved": "0.95 eV"}, "conduction offset": {"bar": "missed, with a mean error in a change of 0.70 eV, against a bar of 0.35 and 1.42 for predicting no change", "least_change_taken_as_resolved": "0.95 eV"}}}, "warnings": ["Nothing tests how far the two crystals would react in time, or whether this interface could be grown. Other faces, endings or oxygen contents can give very different values."], "caution": "Some of these results are doubtful; see the notes after them.", "substrate": {"formula": "SiO2", "space_group": "P3_221", "lattice_lengths_A": [4.874, 4.874, 5.383], "face": "(10-10)", "cells_in_the_ending": 1, "outer_planes_before_relaxing": "O, Si at 0.6 Å, O at 1.1 Å, O at 1.7 Å", "on_the_relaxed_bare_face": "each element's outermost atom lies at a depth of 0.0 Å for O and 0.8 Å for Si", "hse06_gap_eV": 7.86, "r2scan_rvv10_gap_without_spin_orbit_coupling_eV": 6.59, "spin_orbit_coupling_included": false, "bare_ionisation_energy_eV": 9.48, "bare_electron_affinity_eV": 1.61}, "film": {"formula": "KO", "space_group": "Cmce", "lattice_lengths_A": [6.664, 6.911, 6.423], "face": "(111)", "cells_in_the_ending": 1, "outer_planes_before_relaxing": "K, KO at 0.7 Å, O₂ at 1.3 Å, KO at 1.9 Å", "on_the_relaxed_bare_face": "each element's outermost atom lies at a depth of 0.0 Å for K and 0.5 Å for O", "note": "The lattice lengths are the unstrained crystal's, and the bare levels the strained film's.", "hse06_gap_eV": 4.22, "r2scan_rvv10_gap_without_spin_orbit_coupling_eV": 2.93, "spin_orbit_coupling_included": false, "bare_ionisation_energy_eV": 3.13, "bare_electron_affinity_eV": -1.09}, "fit": "2 cells of KO(111) on 3 of SiO₂(10-10), with [1-10] along [1-210], in 78.7 Å² and 215 atoms; the film is strained by +2.3% and −0.1% in the plane and −0.8% along its normal", "values": {"valence_offset_eV": 6.15, "conduction_offset_eV": 2.5, "work_of_separation_J_per_m2": 0.16, "shortest_distance_across_A": 2.91, "interface_dipole_eV": -0.2, "alignment": "staggered (type II), with the lower conduction edge in SiO₂ and the higher valence edge in KO"}, "standard_errors": {}, "definitions": {"valence_offset_eV": "The film's valence edge less the substrate's.", "conduction_offset_eV": "The film's conduction edge less the substrate's.", "work_of_separation_J_per_m2": "The energy to part the interface into two relaxed slabs, with the film still strained.", "shortest_distance_across_A": "The shortest distance between an atom of the substrate and one of the film.", "interface_dipole_eV": "How far joining raises the film's levels against the substrate's, from where a common vacuum level puts them."}, "search": ["the learned potential PET-MAD, with D3's dispersion, relaxed 64 placings of 2 pairs of endings, and has a work of separation of 1.33 J/m² for the first joined cell, against its own bare slabs", "SiO₂ ends, before relaxing and in one cell of its face, in O, Si at 0.6 Å, O at 1.1 Å, O at 1.7 Å", "KO ends, before relaxing and in one cell of its face, in K, KO at 0.7 Å, O₂ at 1.3 Å, KO at 1.9 Å"], "other_endings": ["with SiO₂ ending in O, SiO at 0.7 Å, SiO at 1.2 Å, O at 1.9 Å, the search's own cells rank 0.22 J/m² behind in the same DFT, and that pair was taken no further"], "bonding": "shortest distance across 2.91 Å (K–O, the film's atom first); contacts within 1.17 times their covalent radii and 0.7 Å of both atoms' shortest: K–O 6.4 per nm² at 2.91–3.10 Å, K–Si 2.5 per nm² at 3.43–3.60 Å", "structure": {"cell_A": [[4.874, 0.0, 0.0], [0.0, 16.148, 0.0], [0.0, 0.0, 53.76]], "symbols": "O O Si Si O O O Si O O O Si Si O O O Si O O O Si Si O O O Si O O O Si Si O O O Si O O O Si Si O O O Si O O O Si Si O O O Si O O O Si Si O O O Si O O O Si Si O O O Si O O O Si Si O O O Si O O O Si Si O O O Si O O O Si Si O O O Si O O O Si Si O O O Si O O O Si Si O O O Si O O O Si Si O O O Si O O O Si Si O O O Si O K K O O O O K K K K O O O O K K K K O O O O K K K K O O O O K K K K O O O O K K K K O O O O K K K K O O O O K K K K O O O O K K K K O O O O K K K K O O O O K K", "substrate_atoms": 135, "positions_from_the_learned_potential_A": [[0.98, 3.95, 7.25], [2.75, 0.76, 7.49], [3.84, 1.58, 8.26], [1.47, 15.93, 8.04], [0.41, 1.03, 8.35], [3.56, 2.8, 9.2], [1.97, 4.86, 9.6], [2.64, 3.59, 10.3], [1.63, 2.47, 10.88], [3.57, 4.16, 11.49], [4.53, 1.18, 12.01], [1.13, 1.8, 12.25], [3.57, 0.0, 12.56], [2.09, 0.6, 12.78], [1.11, 2.98, 13.35], [4.11, 4.78, 13.95], [0.17, 3.59, 14.52], [4.11, 2.4, 15.08], [1.11, 4.19, 15.68], [2.09, 1.19, 16.25], [3.57, 1.79, 16.48], [1.13, 0.0, 16.78], [4.53, 0.6, 17.0], [3.54, 2.98, 17.57], [1.67, 4.78, 18.17], [2.61, 3.59, 18.74], [1.67, 2.4, 19.3], [3.54, 4.19, 19.9], [4.53, 1.19, 20.47], [1.13, 1.79, 20.7], [3.57, 0.0, 21.0], [2.09, 0.6, 21.22], [1.11, 2.98, 21.79], [4.13, 4.79, 22.39], [0.04, 3.47, 22.9], [3.83, 2.26, 23.12], [0.74, 3.79, 24.31], [1.74, 1.11, 24.43], [3.2, 1.82, 24.53], [0.79, 0.92, 25.75], [4.13, 0.75, 25.29], [3.01, 3.19, 25.43], [1.28, 4.99, 26.56], [1.47, 3.6, 25.75], [0.89, 2.32, 26.58], [0.98, 9.33, 7.25], [2.75, 6.14, 7.49], [3.84, 6.97, 8.26], [1.47, 5.16, 8.04], [0.41, 6.41, 8.35], [3.56, 8.18, 9.2], [1.97, 10.25, 9.6], [2.64, 8.97, 10.3], [1.63, 7.85, 10.88], [3.57, 9.54, 11.49], [4.53, 6.56, 12.01], [1.13, 7.18, 12.25], [3.57, 5.38, 12.56], [2.09, 5.99, 12.78], [1.11, 8.37, 13.35], [4.11, 10.16, 13.95], [0.17, 8.97, 14.52], [4.11, 7.78, 15.08], [1.11, 9.58, 15.68], [2.09, 6.57, 16.25], [3.57, 7.18, 16.48], [1.13, 5.38, 16.78], [4.53, 5.99, 17.0], [3.54, 8.37, 17.57], [1.67, 10.16, 18.17], [2.61, 8.97, 18.74], [1.67, 7.78, 19.3], [3.54, 9.58, 19.9], [4.53, 6.57, 20.47], [1.13, 7.18, 20.7], [3.57, 5.38, 21.0], [2.09, 5.99, 21.22], [1.11, 8.37, 21.79], [4.13, 10.17, 22.39], [0.04, 8.86, 22.9], [3.83, 7.65, 23.12], [0.74, 9.18, 24.31], [1.74, 6.5, 24.43], [3.2, 7.2, 24.53], [0.79, 6.3, 25.75], [4.13, 6.14, 25.29], [3.01, 8.57, 25.43], [1.28, 10.37, 26.56], [1.47, 8.98, 25.75], [0.88, 7.7, 26.58], [0.98, 14.71, 7.25], [2.75, 11.53, 7.49], [3.84, 12.35, 8.26], [1.47, 10.55, 8.04], [0.41, 11.8, 8.35], [3.56, 13.57, 9.2], [1.97, 15.63, 9.6], [2.64, 14.35, 10.3], [1.63, 13.24, 10.88], [3.57, 14.93, 11.49], [4.53, 11.95, 12.01], [1.13, 12.57, 12.25], [3.57, 10.77, 12.56], [2.09, 11.37, 12.78], [1.11, 13.75, 13.35], [4.11, 15.54, 13.95], [0.17, 14.35, 14.52], [4.11, 13.16, 15.08], [1.11, 14.96, 15.68], [2.09, 11.96, 16.25], [3.57, 12.56, 16.48], [1.13, 10.77, 16.78], [4.53, 11.37, 17.0], [3.54, 13.75, 17.57], [1.67, 15.54, 18.17], [2.61, 14.35, 18.74], [1.67, 13.16, 19.3], [3.54, 14.96, 19.9], [4.53, 11.96, 20.47], [1.13, 12.56, 20.7], [3.57, 10.77, 21.0], [2.09, 11.37, 21.22], [1.11, 13.75, 21.79], [4.13, 15.55, 22.39], [0.04, 14.24, 22.9], [3.83, 13.03, 23.12], [0.74, 14.56, 24.31], [1.74, 11.88, 24.43], [3.2, 12.59, 24.53], [0.79, 11.68, 25.75], [4.13, 11.52, 25.29], [3.01, 13.95, 25.43], [1.28, 15.75, 26.56], [1.47, 14.36, 25.75], [0.89, 13.08, 26.58], [3.39, 5.05, 46.51], [1.83, 8.59, 45.98], [0.99, 5.98, 45.97], [3.37, 2.67, 45.38], [4.23, 1.45, 45.24], [1.85, 6.19, 44.74], [0.93, 3.58, 44.73], [4.34, 7.14, 44.05], [3.45, 2.16, 42.81], [1.94, 5.65, 42.11], [1.05, 3.09, 42.14], [3.46, 7.8, 41.61], [4.4, 6.64, 41.46], [1.93, 3.27, 40.93], [1.05, 8.79, 40.95], [4.4, 4.21, 40.25], [3.56, 7.34, 39.02], [2.04, 2.77, 38.31], [1.16, 8.28, 38.34], [3.57, 4.91, 37.8], [4.51, 3.75, 37.65], [2.05, 8.45, 37.12], [1.16, 5.9, 37.14], [4.52, 1.31, 36.44], [3.68, 4.45, 35.21], [2.16, 7.95, 34.5], [1.28, 5.39, 34.52], [3.69, 2.02, 33.99], [4.58, 8.89, 33.85], [2.15, 5.56, 33.31], [1.25, 2.99, 33.33], [4.63, 6.49, 32.63], [3.73, 1.49, 31.4], [2.27, 5.07, 30.72], [1.32, 2.45, 30.7], [3.85, 7.2, 30.2], [4.71, 5.98, 30.05], [2.21, 2.68, 29.5], [1.37, 8.13, 29.48], [4.68, 3.6, 28.95], [3.39, 13.12, 46.51], [1.83, 0.52, 45.98], [0.99, 14.05, 45.97], [3.37, 10.75, 45.38], [4.23, 9.52, 45.24], [1.85, 14.26, 44.74], [0.93, 11.65, 44.73], [4.34, 15.22, 44.05], [3.45, 10.23, 42.81], [1.94, 13.73, 42.11], [1.05, 11.17, 42.14], [3.46, 15.88, 41.61], [4.4, 14.71, 41.46], [1.93, 11.34, 40.93], [1.05, 0.71, 40.95], [4.4, 12.28, 40.25], [3.56, 15.41, 39.02], [2.04, 10.84, 38.31], [1.16, 0.21, 38.34], [3.57, 12.99, 37.8], [4.51, 11.82, 37.65], [2.05, 0.38, 37.12], [1.16, 13.97, 37.14], [4.52, 9.39, 36.44], [3.68, 12.52, 35.21], [2.16, 16.02, 34.5], [1.28, 13.46, 34.52], [3.69, 10.1, 33.99], [4.58, 0.82, 33.85], [2.15, 13.63, 33.31], [1.25, 11.06, 33.33], [4.63, 14.56, 32.63], [3.73, 9.57, 31.4], [2.27, 13.15, 30.72], [1.32, 10.53, 30.7], [3.85, 15.28, 30.2], [4.71, 14.05, 30.05], [2.2, 10.75, 29.49], [1.37, 0.05, 29.48], [4.68, 11.68, 28.95]], "relaxed_positions_A": [[0.98, 3.95, 7.25], [2.75, 0.76, 7.49], [3.84, 1.58, 8.26], [1.47, 15.93, 8.04], [0.41, 1.03, 8.35], [3.56, 2.8, 9.2], [1.97, 4.86, 9.6], [2.64, 3.59, 10.3], [1.63, 2.47, 10.88], [3.57, 4.16, 11.49], [4.53, 1.18, 12.01], [1.13, 1.8, 12.25], [3.57, 0.0, 12.56], [2.09, 0.6, 12.78], [1.11, 2.98, 13.35], [4.11, 4.78, 13.95], [0.17, 3.59, 14.52], [4.11, 2.4, 15.08], [1.11, 4.19, 15.68], [2.09, 1.19, 16.25], [3.57, 1.79, 16.48], [1.13, 0.0, 16.78], [4.53, 0.6, 17.0], [3.54, 2.98, 17.57], [1.67, 4.78, 18.17], [2.61, 3.59, 18.74], [1.67, 2.4, 19.3], [3.54, 4.19, 19.9], [4.53, 1.19, 20.47], [1.13, 1.79, 20.7], [3.57, 0.0, 21.0], [2.09, 0.6, 21.22], [1.11, 2.98, 21.79], [4.13, 4.79, 22.39], [0.04, 3.48, 22.9], [3.83, 2.27, 23.13], [0.76, 3.8, 24.31], [1.73, 1.11, 24.42], [3.19, 1.81, 24.53], [0.77, 0.91, 25.73], [4.12, 0.72, 25.27], [3.01, 3.16, 25.45], [1.27, 4.97, 26.57], [1.48, 3.59, 25.75], [0.84, 2.31, 26.55], [0.98, 9.33, 7.25], [2.75, 6.14, 7.49], [3.84, 6.97, 8.26], [1.47, 5.16, 8.04], [0.41, 6.41, 8.35], [3.56, 8.18, 9.2], [1.97, 10.25, 9.6], [2.64, 8.97, 10.3], [1.63, 7.85, 10.88], [3.57, 9.54, 11.49], [4.53, 6.56, 12.01], [1.13, 7.18, 12.25], [3.57, 5.38, 12.56], [2.09, 5.99, 12.78], [1.11, 8.37, 13.35], [4.11, 10.16, 13.95], [0.17, 8.97, 14.52], [4.11, 7.78, 15.08], [1.11, 9.58, 15.68], [2.09, 6.57, 16.25], [3.57, 7.18, 16.48], [1.13, 5.38, 16.78], [4.53, 5.99, 17.0], [3.54, 8.37, 17.57], [1.67, 10.16, 18.17], [2.61, 8.97, 18.74], [1.67, 7.78, 19.3], [3.54, 9.58, 19.9], [4.53, 6.57, 20.47], [1.13, 7.18, 20.7], [3.57, 5.38, 21.0], [2.09, 5.99, 21.22], [1.11, 8.37, 21.79], [4.13, 10.16, 22.39], [0.03, 8.85, 22.9], [3.83, 7.64, 23.13], [0.74, 9.16, 24.31], [1.75, 6.49, 24.46], [3.2, 7.2, 24.54], [0.79, 6.3, 25.78], [4.14, 6.14, 25.31], [3.02, 8.58, 25.42], [1.27, 10.37, 26.53], [1.48, 8.98, 25.75], [0.9, 7.71, 26.6], [0.98, 14.71, 7.25], [2.75, 11.53, 7.49], [3.84, 12.35, 8.26], [1.47, 10.55, 8.04], [0.41, 11.8, 8.35], [3.56, 13.57, 9.2], [1.97, 15.63, 9.6], [2.64, 14.35, 10.3], [1.63, 13.24, 10.88], [3.57, 14.93, 11.49], [4.53, 11.95, 12.01], [1.13, 12.57, 12.25], [3.57, 10.77, 12.56], [2.09, 11.37, 12.78], [1.11, 13.75, 13.35], [4.11, 15.54, 13.95], [0.17, 14.35, 14.52], [4.11, 13.16, 15.08], [1.11, 14.96, 15.68], [2.09, 11.96, 16.25], [3.57, 12.56, 16.48], [1.13, 10.77, 16.78], [4.53, 11.37, 17.0], [3.54, 13.75, 17.57], [1.67, 15.54, 18.17], [2.61, 14.35, 18.74], [1.67, 13.16, 19.3], [3.54, 14.96, 19.9], [4.53, 11.96, 20.47], [1.13, 12.56, 20.7], [3.57, 10.77, 21.0], [2.09, 11.37, 21.22], [1.11, 13.75, 21.79], [4.13, 15.56, 22.39], [0.04, 14.24, 22.9], [3.83, 13.04, 23.11], [0.74, 14.56, 24.31], [1.74, 11.88, 24.39], [3.19, 12.59, 24.51], [0.79, 11.68, 25.71], [4.13, 11.52, 25.27], [3.0, 13.94, 25.42], [1.28, 15.75, 26.55], [1.47, 14.35, 25.76], [0.88, 13.06, 26.56], [3.38, 5.04, 46.51], [1.82, 8.58, 45.98], [0.98, 5.97, 45.98], [3.36, 2.67, 45.39], [4.22, 1.44, 45.24], [1.84, 6.18, 44.74], [0.92, 3.57, 44.74], [4.33, 7.14, 44.05], [3.44, 2.15, 42.81], [1.93, 5.65, 42.12], [1.04, 3.09, 42.14], [3.45, 7.8, 41.62], [4.38, 6.63, 41.46], [1.92, 3.26, 40.93], [1.04, 8.78, 40.95], [4.39, 4.2, 40.25], [3.55, 7.33, 39.02], [2.03, 2.76, 38.32], [1.15, 8.28, 38.34], [3.56, 4.91, 37.8], [4.5, 3.74, 37.65], [2.04, 8.45, 37.12], [1.15, 5.89, 37.14], [4.51, 1.31, 36.44], [3.66, 4.44, 35.21], [2.14, 7.94, 34.5], [1.26, 5.38, 34.53], [3.67, 2.02, 33.99], [4.57, 8.88, 33.85], [2.14, 5.55, 33.31], [1.24, 2.99, 33.33], [4.62, 6.48, 32.62], [3.73, 1.5, 31.4], [2.26, 5.09, 30.69], [1.33, 2.47, 30.7], [3.84, 7.22, 30.19], [4.7, 5.99, 30.02], [2.23, 2.69, 29.51], [1.36, 8.15, 29.49], [4.68, 3.6, 28.94], [3.38, 13.12, 46.51], [1.82, 0.51, 45.98], [0.98, 14.05, 45.98], [3.36, 10.74, 45.39], [4.22, 9.51, 45.24], [1.84, 14.26, 44.74], [0.92, 11.65, 44.74], [4.33, 15.21, 44.05], [3.44, 10.22, 42.81], [1.93, 13.72, 42.12], [1.04, 11.16, 42.14], [3.45, 15.87, 41.62], [4.38, 14.7, 41.46], [1.92, 11.34, 40.93], [1.04, 0.71, 40.95], [4.39, 12.27, 40.25], [3.55, 15.41, 39.02], [2.03, 10.83, 38.32], [1.15, 0.2, 38.34], [3.56, 12.98, 37.8], [4.5, 11.81, 37.65], [2.04, 0.37, 37.12], [1.15, 13.96, 37.14], [4.51, 9.38, 36.44], [3.66, 12.51, 35.21], [2.14, 16.02, 34.5], [1.26, 13.46, 34.53], [3.67, 10.09, 33.99], [4.57, 0.81, 33.85], [2.14, 13.63, 33.31], [1.24, 11.06, 33.34], [4.62, 14.57, 32.63], [3.72, 9.57, 31.41], [2.27, 13.16, 30.72], [1.33, 10.54, 30.74], [3.85, 15.29, 30.19], [4.71, 14.07, 30.06], [2.22, 10.77, 29.53], [1.39, 0.07, 29.49], [4.69, 11.69, 29.0]], "largest_force_eV_per_A": 0.035}, "notes_on_the_results": {"warnings": ["The slab of SiO₂ carries a field, by which its levels are put 0.28 eV lower at the interface than in its middle. The values are less sure for that.", "The joined cell has rearranged, moving an atom of Si in SiO₂ by 1.8 Å, and another search could end elsewhere.", "Alone, the slab of SiO₂ has rearranged, moving an atom of Si by 1.8 Å, much as in the joined cell. Its bare levels are that slab's, and the work is measured against it.", "The comparison with measurements had each search's own bare slabs and joined cell, so it doesn't test a work that is found this way."]}, "run_times": ["structure search with the learned potential PET-MAD and D3 (215 atoms): 757 s on 16 vCPUs (Intel Xeon).", "r²SCAN+rVV10 potentials and edges of a bulk crystal in our DFT code, 2 runs (8 to 9 atoms): 4 to 8 s each on 16 vCPUs (AMD EPYC).", "HSE06 band edges of a bulk crystal in our DFT code, 2 runs (8 to 9 atoms): 7 to 16 s each on 16 vCPUs (AMD EPYC).", "r²SCAN+rVV10 relaxation of a slab in our DFT code, 5 runs (80 to 215 atoms): 102 to 2,731 s each on 16 vCPUs (AMD EPYC).", "r²SCAN+rVV10 single point of a slab in our DFT code, 5 runs (80 to 215 atoms): 46 to 393 s each on 16 vCPUs (AMD EPYC).", "r²SCAN+rVV10 single point of the table's slab in our DFT code (135 atoms): 70 s on 16 vCPUs (Intel Xeon).", "r²SCAN+rVV10 single point of a slab in our DFT code, 2 runs (215 atoms): 183 to 215 s each on 16 vCPUs (AMD EPYC).", "r²SCAN+rVV10 single point of a slab in our DFT code, 2 runs (80 to 135 atoms): 54 to 103 s each on 8 vCPUs (AMD EPYC, Intel Xeon).", "potentials and band edges of a bulk crystal in our DFT code, in r²SCAN+rVV10, 2 runs (8 to 9 atoms): 6 to 11 s each on 16 vCPUs (Intel Xeon).", "search of a film's placings with the learned potential PET-MAD and D3 (215 atoms): 85 s on 16 vCPUs (Intel Xeon).", "r²SCAN+rVV10 relaxation of a slab in our DFT code (215 atoms): 321 s on 32 vCPUs (Intel Xeon).", "HSE06 band edges of SiO₂, at listed points and over the zone, in our DFT code (9 atoms): 8 s on 16 vCPUs (AMD EPYC).", "HSE06 band edges of KO, at listed points and over the zone, in our DFT code (8 atoms): 11 s on 16 vCPUs (AMD EPYC)."]}